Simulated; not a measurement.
{"subject": "Segregation of Ti to the Σ11 (113)[1-10] symmetric tilt boundary of Ir (fcc)", "series": ["Guests at the Σ11 (113)[1-10] symmetric tilt boundary of Ir (fcc), in which the guest changes", "Ti at the grain boundaries of Ir (fcc), in which the boundary changes", "Ti at the Σ11 (113)[1-10] symmetric tilt boundary of fcc metals, in which the host changes"], "method": "Plane-wave PAW r²SCAN, at a cutoff of 570 eV, with no spin–orbit coupling, zero-point energy or entropy. The periodic cell has 154 sites and one guest for every 0.86 nm² of the boundary, 9.0 Å from its images. Its size is fixed, and its second boundary, whose atoms are held, is 12.9 Å away. The learned potential PET-MAD proposed forms at the boundary from 19 starts. r²SCAN relaxed 4 of those forms, mostly the likeliest to be lowest. The perfect crystal, in a cell of 108 sites, was searched likewise. The starts had the guest both on sites and in holes, and an atom that it replaces goes to the perfect crystal. A guest beside a vacancy wasn't tried, and a large one may lie lower there. Relaxations ran to 0.015 eV/Å, looser than the program's default, on 4 k-points with a Gaussian smearing of 0.25 eV. Each energy is a single point on 28 k-points, at a smearing of 0.15 eV, with a search for lower electronic states, extrapolated to no smearing. In those the program solves a few k-points and interpolates to the rest, which isn't its default, and the search's trials take a coarser mesh. The other cells' meshes are about as dense. The other methods are such single points on r²SCAN's lowest structures, scaled to their own volume of Ir: PBEsol (330 eV, lengths × 0.9959) and RPBE (330 eV, lengths × 1.011). Neighbours are an element's atoms up to 1.25 times as far as its nearest. A segregation energy is a form's energy less that of the guest's lowest form in the perfect crystal, so a negative one means that the boundary binds it. Whether the guest would dissolve or precipitate isn't tested.", "known_errors": "In our tests on 14 cases in metals, twice the area moved the lowest segregation energy by 0.04 eV on average (6% of the mean size, and at most 0.20 eV), and the change in the work of separation by 0.05 eV on average (5% of the mean size, and at most 0.39 eV). Harder searches on other potentials found a form over 0.05 eV lower, in the bulk or at the boundary, in none of 40 random cases, and on the faces in 1 of 40.", "lab_check": "This sort missed its lab check, of segregation energies in metals. Differences between guests' enthalpies in one metal were off by 0.43 eV, or 139% of their measured size. The median of three of our higher-energy boundaries stood for a polycrystal. Ours is the lowest site's energy at 0 K, while a measurement is made hot, and averages over many sites.", "clean_boundary": {"method": "r²SCAN", "crystal": "fcc", "sigma": 11, "disorientation_deg": 50.48, "energy_J_m2": 0.605, "excess_volume_A": 0.13, "work_of_separation_J_m2": 5.66, "roomiest_hole_radius_A": 2.08, "roomiest_hole_radius_in_the_bulk_A": 1.92, "repeat_in_coincidence_cells": 1, "found_by": "A search of 2,755 trials on interatomic potentials, ranked by the learned PET-MAD, varied the grains' slide, the boundary's number of atoms and its repeat, at the crystal's composition. r²SCAN relaxed the lowest candidates, and this is the lowest of those that ended soundly, or the simplest that ties with it."}, "in_the_perfect_crystal": [{"form": "in place of Ir", "r²SCAN": {"site_without_the_guest": {"neighbours": "12 Ir at a mean 2.72 Å", "Voronoi_volume_A3": 14.2}, "guest_to_neighbours_A": {"Ir": [2.7, 2.7, 2.7, 2.7, 2.7, 2.7, 2.7, 2.71, 2.71, 2.71, 2.71, 2.71]}, "guest_Voronoi_volume_A3": 14.0, "largest_move_of_the_host_A": 0.03, "guest_Bader_charge_e": 1.62}}], "at_the_boundary": [{"form": "in place of Ir, 2.3 Å from the plane", "such_places_per_nm2": 16.32, "r²SCAN": {"site_without_the_guest": {"neighbours": "12 Ir at a mean 2.72 Å", "Voronoi_volume_A3": 14.3}, "guest_to_neighbours_A": {"Ir": [2.64, 2.65, 2.65, 2.71, 2.71, 2.73, 2.73, 2.73, 2.74, 2.74, 2.75, 2.75]}, "guest_Voronoi_volume_A3": 14.1, "largest_move_of_the_host_A": 0.03, "guest_Bader_charge_e": 1.61, "segregation_energy_eV": 0.0}}, {"form": "in place of Ir, 1.3 Å from the plane", "such_places_per_nm2": 16.32, "r²SCAN": {"site_without_the_guest": {"neighbours": "11 Ir at a mean 2.70 Å", "Voronoi_volume_A3": 14.6}, "guest_to_neighbours_A": {"Ir": [2.52, 2.67, 2.67, 2.67, 2.7, 2.7, 2.72, 2.72, 2.74, 2.74, 2.79]}, "guest_Voronoi_volume_A3": 14.5, "largest_move_of_the_host_A": 0.04, "guest_Bader_charge_e": 1.61, "segregation_energy_eV": 0.01}}, {"form": "in place of Ir, on the plane (the roomiest site)", "such_places_per_nm2": 8.16, "r²SCAN": {"site_without_the_guest": {"neighbours": "12 Ir at a mean 2.75 Å", "Voronoi_volume_A3": 15.0}, "guest_to_neighbours_A": {"Ir": [2.71, 2.71, 2.72, 2.72, 2.73, 2.73, 2.74, 2.75, 2.79, 2.79, 2.79, 2.79]}, "guest_Voronoi_volume_A3": 14.9, "largest_move_of_the_host_A": 0.03, "guest_Bader_charge_e": 1.63, "segregation_energy_eV": 0.03}}, {"form": "in place of Ir, 3.6 Å from the plane (the tightest site)", "such_places_per_nm2": 16.32, "r²SCAN": {"site_without_the_guest": {"neighbours": "12 Ir at a mean 2.71 Å", "Voronoi_volume_A3": 14.1}, "guest_to_neighbours_A": {"Ir": [2.66, 2.66, 2.7, 2.7, 2.7, 2.71, 2.71, 2.71, 2.71, 2.72, 2.73, 2.73]}, "guest_Voronoi_volume_A3": 13.9, "largest_move_of_the_host_A": 0.03, "guest_Bader_charge_e": 1.61, "segregation_energy_eV": 0.04}}], "lowest_form": {"segregation_energy_eV": {"r²SCAN": 0.0, "PBEsol": 0.0, "RPBE": 0.0}, "agreement": "In r²SCAN, PBEsol and RPBE the value is within 0.05 eV of zero."}, "cohesion": {"method": "The cell is parted at the weakest cut that was found for the clean boundary (others may be as weak) by 13 Å of vacuum, with a dipole correction, and relaxed. The change in the work of separation is the guest's energy on the faces less that in its lowest form at the boundary (Rice and Wang's measure), so a positive one strengthens it and a negative one embrittles it. This is ideal brittle parting, with no plasticity, and it matters only as far as the guest gathers there. r²SCAN relaxed 3 of the potential's forms on the faces.", "lab_check": "This sort passed its lab check, of the sign of a guest's effect on cohesion in metals. Most of those measurements are loose, and the size of the change is unchecked.", "with_the_guest_in_its_lowest_form_on_or_just_under_either_face": {"form": "in place of Ir, 2.1 Å beneath the outermost plane of a face", "r²SCAN": {"site_without_the_guest": {"neighbours": "12 Ir at a mean 2.70 Å", "Voronoi_volume_A3": 13.9}, "guest_to_neighbours_A": {"Ir": [2.55, 2.56, 2.68, 2.68, 2.69, 2.7, 2.7, 2.7, 2.71, 2.76, 2.76, 2.77]}, "guest_Voronoi_volume_A3": 13.7, "largest_move_of_the_host_A": 0.05, "guest_Bader_charge_e": 1.62, "change_in_work_function_eV": -0.04, "segregation_energy_eV": -0.13}, "change_in_work_of_separation_eV_per_guest": {"r²SCAN": -0.13, "PBEsol": -0.12, "RPBE": -0.12}, "at_this_coverage": {"r²SCAN": {"J_m2": -0.02, "percent_of_the_clean_work": -0.4}}, "agreement": "The methods agree on the sign. In r²SCAN, PBEsol and RPBE it lowers the work of separation of the boundary. They span 0.01 eV, or 8% of the largest."}, "with_the_guest_left_where_that_cut_finds_it": "the same form"}, "structure": {"about": "The lowest form at the boundary, relaxed in r²SCAN, in Å, from the guest outwards. The boundary is normal to z.", "cell": [[9.516, -4.509, 0.0], [0.0, 9.017, 0.0], [0.0, 0.0, 25.764]], "atoms": "Ti 0.00 0.00 0.00; Ir -1.35 -2.03 1.03; Ir 0.00 2.44 1.02; Ir 1.35 -2.03 1.03; Ir 2.71 0.00 -0.02; Ir -2.71 0.00 -0.02; Ir -1.35 0.45 2.33; Ir 1.36 0.45 2.33; Ir -1.35 2.03 -1.23; Ir 1.36 2.03 -1.23; Ir 0.00 -2.45 -1.22; Ir -1.35 -0.40 -2.36; Ir 1.36 -0.40 -2.36; Ir -2.71 2.45 1.03; Ir 2.71 2.45 1.03; Ir -2.70 -2.45 -1.22; Ir 2.71 -2.45 -1.22; Ir 0.00 1.64 -3.53; Ir -1.36 -2.04 3.61; Ir 1.37 -2.04 3.61; Ir 0.00 2.46 3.61; Ir 0.00 0.00 4.66; Ir -4.07 -2.04 1.03; Ir 0.00 -4.05 2.34; Ir 4.08 -2.04 1.03; Ir -1.35 4.51 -0.01; Ir -4.07 0.43 2.33; Ir 1.35 -4.51 -0.01; Ir 4.08 0.43 2.33; Ir -4.07 2.05 -1.23; Ir -4.07 -0.40 -2.36; Ir 0.00 4.09 -2.37; Ir 4.08 2.05 -1.23; Ir 4.08 -0.40 -2.36; Ir -1.36 -2.86 -3.54; Ir 1.36 -2.86 -3.54; Ir 2.72 1.64 -3.54; Ir -2.72 1.64 -3.54; Ir 0.00 -0.82 -4.68; Ir -2.72 2.46 3.61; Ir 2.73 2.47 3.61; Ir -2.73 -0.01 4.68; Ir 2.73 -0.01 4.68; Ir 2.73 -4.10 2.34; Ir -2.72 4.12 -2.37; Ir -2.73 -0.82 -4.71; Ir 2.73 -0.82 -4.71; Ir -4.07 -2.04 3.61; Ir 4.08 -2.05 3.61; Ir 4.05 -4.51 -0.01; Ir -4.05 4.51 -0.01; Ir -2.72 4.91 2.34; Ir 2.72 -4.90 -2.37; Ir 4.08 -2.87 -3.53; Ir -1.36 3.69 -4.69; Ir 1.36 3.69 -4.69; Ir -1.36 1.23 -5.86; Ir 1.36 1.23 -5.86; Ir -1.36 2.05 5.88; Ir 1.36 2.05 5.88; Ir 0.00 -2.46 5.88; Ir -1.36 4.51 4.66; Ir 1.36 -4.51 4.66; Ir 0.00 -3.28 -5.86; Ir -2.72 -2.46 5.88; Ir 2.72 -2.46 5.88; Ir 1.36 -0.41 7.02; Ir -1.36 -0.41 7.02; Ir -4.07 3.69 -4.69; Ir 1.36 -1.22 -7.00; Ir -1.36 -1.22 -7.00; Ir -4.08 1.23 -5.86; Ir 4.08 1.23 -5.86; Ir 2.72 -3.28 -5.86; Ir -4.08 2.05 5.88; Ir 4.08 2.05 5.88; Ir -4.08 4.51 4.67; Ir 4.08 -4.51 4.67; Ir 0.00 3.28 -7.00; Ir -4.08 -0.41 7.02; Ir 4.08 -0.41 7.02; Ir 0.00 4.10 7.02; Ir -4.08 6.15 -3.53; Ir 4.08 -5.33 -4.69; Ir -4.08 -1.23 -7.00; Ir 4.08 -1.22 -7.00; Ir -2.72 3.28 -7.00; Ir 0.00 0.82 -8.21; Ir 0.00 1.64 8.19; Ir -2.72 4.10 7.02; Ir -2.72 5.73 -5.86; Ir -2.71 0.82 -8.21; Ir 2.72 0.82 -8.21; Ir -1.36 -2.87 8.19; Ir 1.36 -2.87 8.19; Ir -2.72 1.64 8.19; Ir 2.72 1.64 8.19; Ir 2.72 -4.92 7.02; Ir -1.36 -3.68 -8.21; Ir 1.36 -3.68 -8.21; Ir 0.00 -0.82 9.34; Ir 0.00 -1.64 -9.26; Ir 2.72 -5.73 -7.00; Ir 4.08 -2.87 8.19; Ir -2.72 -0.82 9.35; Ir 2.72 -0.82 9.35; Ir -1.36 2.87 -9.26; Ir 1.36 2.87 -9.26; Ir -2.72 -1.64 -9.26; Ir 2.72 -1.64 -9.26; Ir 4.08 -3.68 -8.21; Ir -1.36 3.69 9.34; Ir 1.36 3.69 9.34; Ir -4.08 2.87 -9.26; Ir -4.07 5.33 -8.21; Ir -1.36 0.39 -10.56; Ir 1.36 0.39 -10.56; Ir -1.36 1.23 10.51; Ir 1.36 1.23 10.51; Ir -4.08 3.69 9.34; Ir 0.00 -3.28 10.51; Ir -4.08 6.15 8.19; Ir -4.08 0.39 -10.56; Ir 4.08 0.39 -10.56; Ir 0.00 -4.12 -10.56; Ir -4.07 1.23 10.51; Ir 4.08 1.23 10.51; Ir 2.72 -3.28 10.51; Ir 4.08 -5.33 9.34; Ir 2.72 -4.12 -10.56; Ir -1.36 -1.23 11.65; Ir 1.36 -1.23 11.65; Ir 4.08 -6.15 -9.26; Ir -2.72 4.90 -10.56; Ir 0.00 -1.64 -11.85; Ir 0.00 3.28 11.65; Ir -1.36 2.87 -11.85; Ir 1.36 2.87 -11.85; Ir -2.72 -1.64 -11.85; Ir 2.72 -1.64 -11.85; Ir -2.72 5.73 10.51; Ir -4.08 -1.23 11.65; Ir 4.08 -1.23 11.65; Ir -2.72 3.28 11.65; Ir -4.08 2.87 -11.85; Ir 0.00 0.82 12.87; Ir -2.72 0.82 12.87; Ir 2.72 0.83 12.87; Ir 2.72 -5.73 11.65; Ir -1.36 -3.68 12.87; Ir 1.36 -3.68 12.87; Ir 4.08 -6.15 -11.85; Ir 4.08 -3.68 12.87; Ir -4.07 5.33 12.87"}, "run_times": ["relaxations with the learned potential PET-MAD, which propose the guest's sites, 3 runs (108 to 154 atoms): 88 to 272 s each on 16 vCPUs (AMD EPYC, Intel Xeon).", "r²SCAN relaxation, 4 runs (108 to 109 atoms): 135 to 568 s each on 8 vCPUs (AMD EPYC).", "r²SCAN single point, with a search for lower electronic states, in the DFT code (108 atoms): 302 s on 16 vCPUs (AMD EPYC).", "r²SCAN single point, with a search for lower electronic states, in the DFT code, 6 runs (108 to 154 atoms): 42 to 114 s each on one H200.", "PBEsol stresses of the perfect crystal, for its lattice, in the DFT code (1 atoms): 5 s on 16 vCPUs (AMD EPYC).", "PBEsol single point, with a search for lower electronic states, in the DFT code, 2 runs (108 atoms): 139 to 231 s each on 8 vCPUs (AMD EPYC).", "RPBE stresses of the perfect crystal, for its lattice, in the DFT code (1 atoms): 5 s on 16 vCPUs (AMD EPYC).", "RPBE single point, with a search for lower electronic states, in the DFT code, 2 runs (108 atoms): 145 to 253 s each on 8 vCPUs (AMD EPYC).", "r²SCAN relaxation (154 atoms): 15 s on one H100.", "r²SCAN relaxation, 7 runs (154 atoms): 294 to 683 s each on 16 vCPUs (AMD EPYC).", "r²SCAN relaxation, 3 runs (154 atoms): 10 to 17 s each on one H200.", "r²SCAN single point, with a search for lower electronic states, in the DFT code, 2 runs (154 atoms): 69 to 134 s each on one H100.", "PBEsol single point, with a search for lower electronic states, in the DFT code (154 atoms): 27 s on one H100.", "PBEsol single point, with a search for lower electronic states, in the DFT code (154 atoms): 652 s on 16 vCPUs (AMD EPYC).", "RPBE single point, with a search for lower electronic states, in the DFT code, 3 runs (154 atoms): 27 to 35 s each on one H200.", "RPBE single point, with a search for lower electronic states, in the DFT code (154 atoms): 777 s on 16 vCPUs (AMD EPYC).", "PBEsol single point, with a search for lower electronic states, in the DFT code, 2 runs (154 atoms): 31 to 40 s each on one H200."]}